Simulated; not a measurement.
{"formula": "TlInAt2", "space_group": "R-3m", "property": "orbital make-up of the electronic states", "method": {"name": "r²SCAN+rVV10, with Löwdin's projections of the states", "program": "our DFT code", "known_error": "In our tests on 61 crystals, our DFT code and VASP agreed within 0.05 eV on a centre and 1 point on a share nine times in ten, but another choice of orbitals often changes a share by 10 to 60% of itself, and typically moves a centre by 0.1 eV, or by 0.3 for an early metal's d and 0.7 for a metal's p."}, "notes": ["Our DFT code projects the states on free atoms' orbitals, made orthogonal by Löwdin's method, and our own script averages over energy, so counts and shares are approximate.", "A shell's centre is the mean energy of the middle 80% of its filled states, over all its element's atoms, and its marks are the means around their 10% and 90% points. Its count includes its share of the bonds, so a formally empty shell has one too.", "Energies are from the valence-band top, and states are counted down to −17 eV. A shell may have gaps between its marks, so its centre is a mean and needn't be a level. Weight in a distant band can pull a mark far out, and the centre too.", "The shares of the highest filled and the lowest empty state are means over any states that are degenerate with them. Those within 0.3 eV can differ, since a flatter band nearby can outweigh that state.", "The rest of the states lies in shells that aren't named, such as most elements' outer s, or in no orbital, as between the atoms.", "These states are calculated without spin–orbit coupling, which would split At 6p, In 5p and Tl 6p, and could mix or swap the make-up of the band edges.", "The remaining notes are on the crystal's structure and ground state.", "Nearly all the compounds of At from which the hull is built are copies of like elements' compounds, so a missing competing phase is likelier than usual.", "Spin–orbit coupling, left out unless a result names it, is strong in At. In our r²SCAN tests it raised four astatides' formation energies by 0.2 eV per At atom, lowered KAtF₄'s by as much, and narrowed the astatides' gaps by up to 0.9 eV.", "The ground state's two gaps alone don't show whether spin–orbit coupling has inverted the bands.", "The gap in r²SCAN+rVV10 is typically 20 to 30% too narrow, by our tests.", "With spin–orbit coupling a gap in r²SCAN+rVV10 is usually too narrow, unless the bands are inverted, so it needn't be nearer the real one than the gap without."], "structure": {"cell": {"a": 4.963, "c": 24.298}, "sites": [["Tl", "3a", 0, 0, 0], ["In", "3b", 0, 0, 0.5], ["At", "6c", 0, 0, 0.2489]], "relaxed_in": "r²SCAN+rVV10", "starting_structure": "a guess, made by putting other elements into another crystal's structure, with its cell estimated from like compounds, by learned potentials and a fit to DFT's volumes"}, "values": {"filled_shells": {"Tl 6s": {"electrons_per_atom": 2.0, "centre_eV": -5.09, "lower_mark_eV": -5.9, "upper_mark_eV": -1.3}, "Tl 6p": {"electrons_per_atom": 1.0, "centre_eV": -3.47, "lower_mark_eV": -13.1, "upper_mark_eV": -1.0}, "In 5s": {"electrons_per_atom": 1.9, "centre_eV": -3.37, "lower_mark_eV": -4.9, "upper_mark_eV": -0.5}, "In 5p": {"electrons_per_atom": 1.0, "centre_eV": -3.47, "lower_mark_eV": -12.9, "upper_mark_eV": -1.7}, "At 6p": {"electrons_per_atom": 5.1, "centre_eV": -2.32, "lower_mark_eV": -4.4, "upper_mark_eV": -1.0}}, "shares_within_0.3_eV_of_the_valence_band_top_percent": {"At 6p": 54, "In 5s": 28, "Tl 6s": 11, "Tl 6p": 4, "In 5p": 2, "the rest": 1}, "shares_within_0.3_eV_of_the_conduction_band_bottom_percent": {"In 5p": 41, "Tl 6p": 40, "At 6p": 3, "In 5s": 1, "the rest": 14}, "shares_of_the_highest_filled_state_percent": {"At 6p": 57, "In 5s": 29, "Tl 6s": 13, "the rest": 1}, "shares_of_the_lowest_empty_state_percent": {"In 5p": 44, "Tl 6p": 41, "the rest": 15}}, "ground_state": {"method": "r²SCAN+rVV10", "program": "our DFT code", "energy_above_hull_meV_per_atom": 35, "magnetic_order": "none"}, "run_times": {"this_property": ["Our DFT code, r²SCAN+rVV10 single point with density of states (4 atoms, 6×6×6 k-mesh, 13×13×13 k-mesh for the density of states): 19 s on 16 vCPUs (Intel Xeon)."]}}